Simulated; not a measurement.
{"material": "P6₃/mmc Mg(10-10) on Pnnm InS(101)", "family": "metals on semiconductors and insulators", "design": {"substrate": "InS", "film": "Mg", "fit": 1}, "method": "One abrupt interface between two stoichiometric slabs in vacuum, at 0 K, with the film strained to the substrate. Each crystal was relaxed beforehand in r²SCAN+rVV10 in VASP. The learned potential PET-MAD ranked its faces and endings, and with D3 chose the arrangement, and but for a ferromagnet set the film's thinning and inner displacements and each slab's far face, which DFT holds as they are. r²SCAN+rVV10 in our DFT code (PAW, 480 eV, dipole correction) relaxed up to 6 Å on each side of the interface, and the same atoms of each slab alone, for up to three pairs of endings. The values are those of the pair with the highest work of separation less what its two cuts cost in the potential. Band edges are those of the unstrained bulk crystals in HSE06, plus any spin–orbit shift from r²SCAN in VASP, lined up by the atoms' potentials in each slab's middle, and followed to the interface along any field there.", "check_against_measurements": {"summary": "The barriers were compared with published measurements on 249 pairs, whatever face was measured and with a pair's two barriers related by its measured gap, and were 0.45 eV off for electrons and 0.53 for holes (root mean square), with the largest misses on wide gaps. Their differences between two substrates under one metal beat predicting none, though for electrons only narrowly without the gaps of over 5 eV, but those between two metals on one substrate didn't: they were 0.44 eV off against 0.38, though 70% of those measured at 0.2 eV or more had the right sign. The works were compared with those of 62 pairs, mostly from liquid drops on ceramics or glass and then raised by 28% (the median by which the solid metals' calculated surface energies exceed their liquids' measured surface tensions), and were 0.76 J/m² too high on average, most of all on nitrides, SiC and diamond, and their differences were worse than predicting none (1.04 against 0.54 J/m²). The dipole is unchecked. Where two metals' barriers were calculated to differ by 0.65 eV or more, the measured difference was typically a third of that, so a ranking of metals is the calculation's, and may not hold in real contacts. The 25 electron barriers that were calculated at 0.6 eV or less, with 1.5 eV or more for holes, were 0.5 eV too low on average. About a fifth of the library was added after this comparison: most of its magnets, ordered alloys and semimetals, every crystal of over 24 atoms, and those with Pr, Nd or a noble gas. Eleven electron barriers with those metals, seven of them Cr's, were then 0.77 eV off, or 0.43 without Cr on BN, which was 2.2 eV too low. Three more were stopped unfinished.", "properties": {"electron barrier": {"bar": "missed, with an error in a change of substrate of 0.63 eV, against a bar of 0.40 and 1.31 for predicting no change", "least_change_taken_as_resolved": "0.65 eV"}, "hole barrier": {"bar": "missed, with an error in a change of substrate of 0.80 eV, against a bar of 0.40 and 1.71 for predicting no change", "least_change_taken_as_resolved": "0.8 eV"}}, "failed": {"a barrier's change between two metals on one substrate": "an error of 0.44 eV, against a bar of 0.40 and 0.38 for predicting no change", "work of separation": "an error in a change of 1.04 J/m², against a bar of 0.45 and 0.54 for predicting no change"}}, "known_limit": "Against measurements of liquid metals on crystals with a gap, this method's works of separation did worse than predicting no change. They are those of ideal, clean faces, and can be many times the measured ones, above all on diamond, SiC and nitrides.", "warnings": ["Nothing tests whether the two crystals would react, or whether this interface could be grown. Other faces, endings or oxygen contents can give very different values."], "substrate": {"formula": "InS", "space_group": "Pnnm", "lattice_lengths_A": [4.488, 10.7, 3.954], "face": "(101)", "cells_in_the_ending": 1, "outer_planes_before_relaxing": "In₂, S₄ at 0.4 Å, In₂ at 0.7 Å, In₂ at 3.0 Å", "hse06_gap_eV": 1.89, "spin_orbit_coupling_included": true, "bare_ionisation_energy_eV": 5.75, "bare_electron_affinity_eV": 3.86}, "film": {"formula": "Mg", "space_group": "P6_3/mmc", "lattice_lengths_A": [3.142, 3.142, 5.236], "face": "(10-10)", "cells_in_the_ending": 1, "outer_planes_before_relaxing": "Mg, Mg at 0.9 Å, Mg at 2.7 Å", "bare_work_function_eV": 3.71}, "fit": "4 cells of Mg(10-10) on 1 of InS(101), with [1-21-3] along [10-1], in 64.0 Å² and 104 atoms; the film is strained by +0.4% and −3.1% in the plane and +1.1% along its normal", "values": {"electron_barrier_eV": 0.23, "hole_barrier_eV": 1.66, "work_of_separation_J_per_m2": 1.18, "shortest_distance_across_A": 2.54, "interface_dipole_eV": -0.38}, "standard_errors": {}, "definitions": {"electron_barrier_eV": "The substrate's conduction edge less the Fermi level.", "hole_barrier_eV": "The Fermi level less the substrate's valence edge.", "work_of_separation_J_per_m2": "The energy to part the interface into two relaxed slabs, with the film still strained.", "shortest_distance_across_A": "The shortest distance between an atom of the substrate and one of the film.", "interface_dipole_eV": "How far joining raises the film's levels against the substrate's, from where a common vacuum level puts them."}, "search": ["the learned potential PET-MAD, with D3's dispersion, relaxed 32 placings, and has a work of separation of 1.28 J/m² for this one", "InS ends, before relaxing and in one cell of its face, in In₂, S₄ at 0.4 Å, In₂ at 0.7 Å, In₂ at 3.0 Å", "Mg ends, before relaxing and in one cell of its face, in Mg, Mg at 0.9 Å, Mg at 2.7 Å"], "other_endings": [], "bonding": "shortest distance across 2.54 Å (Mg–S, the film's atom first); contacts within 1.17 times their covalent radii and 0.7 Å of both atoms' shortest: Mg–S 10.9 per nm² at 2.54–2.74 Å, Mg–In 9.4 per nm² at 2.93–3.30 Å", "structure": {"cell_A": [[5.981, 0.0, 0.0], [0.0, 10.7, 0.0], [0.0, 0.0, 50.4]], "symbols": "In In S S S S In In In In S S S S In In In In S S S S In In In In S S S S In In In In S S S S In In In In S S S S In In In In S S S S In In In In S S S S In In Mg Mg Mg Mg Mg Mg Mg Mg Mg Mg Mg Mg Mg Mg Mg Mg Mg Mg Mg Mg Mg Mg Mg Mg Mg Mg Mg Mg Mg Mg Mg Mg Mg Mg Mg Mg Mg Mg Mg Mg", "substrate_atoms": 64, "positions_from_the_learned_potential_A": [[0.28, 9.5, 7.9], [3.27, 6.56, 7.9], [0.6, 3.79, 7.65], [3.59, 1.56, 7.7], [0.74, 7.03, 7.76], [3.73, 9.03, 7.77], [1.13, 1.46, 8.06], [4.13, 3.9, 8.06], [3.43, 9.49, 10.3], [0.43, 6.56, 10.29], [3.76, 3.79, 10.66], [0.76, 1.57, 10.66], [3.87, 7.01, 10.67], [0.88, 9.04, 10.67], [4.21, 1.36, 10.95], [1.22, 4.0, 10.96], [0.69, 9.42, 13.23], [3.68, 6.62, 13.23], [1.05, 3.71, 13.54], [4.04, 1.64, 13.54], [1.17, 6.99, 13.65], [4.16, 9.06, 13.65], [1.53, 1.28, 13.97], [4.52, 4.07, 13.97], [4.06, 9.42, 16.19], [1.07, 6.62, 16.19], [4.41, 3.71, 16.51], [1.42, 1.64, 16.51], [4.54, 6.99, 16.62], [1.55, 9.06, 16.62], [4.9, 1.28, 16.93], [1.91, 4.07, 16.93], [1.44, 9.42, 19.16], [4.43, 6.62, 19.16], [1.8, 3.71, 19.47], [4.79, 1.64, 19.47], [1.93, 6.99, 19.59], [4.92, 9.06, 19.59], [2.28, 1.28, 19.9], [5.27, 4.07, 19.9], [4.81, 9.42, 22.13], [1.82, 6.62, 22.13], [5.17, 3.71, 22.44], [2.17, 1.64, 22.44], [5.29, 6.99, 22.55], [2.3, 9.06, 22.55], [5.65, 1.28, 22.87], [2.66, 4.07, 22.87], [2.19, 9.45, 25.05], [5.22, 6.59, 25.06], [2.53, 3.74, 25.43], [5.53, 1.61, 25.43], [2.73, 7.03, 25.54], [5.68, 9.03, 25.53], [3.02, 1.3, 25.77], [0.02, 4.04, 25.92], [5.83, 9.5, 28.0], [2.88, 6.48, 27.97], [5.87, 3.67, 28.51], [2.93, 1.53, 28.35], [0.55, 7.12, 28.81], [3.66, 8.73, 29.29], [0.53, 1.22, 29.23], [3.26, 3.99, 29.2], [0.34, 0.01, 42.75], [3.33, 0.01, 41.92], [5.57, 9.37, 40.03], [2.58, 9.38, 39.11], [0.34, 0.01, 37.29], [3.33, 0.01, 36.34], [5.58, 9.36, 34.52], [2.61, 9.37, 33.52], [0.39, 0.01, 31.87], [3.35, 0.19, 30.51], [1.84, 2.68, 42.75], [4.83, 2.68, 41.92], [1.09, 1.35, 40.03], [4.08, 1.35, 39.11], [1.83, 2.69, 37.29], [4.83, 2.69, 36.34], [1.08, 1.35, 34.56], [4.06, 1.3, 33.63], [1.92, 2.72, 31.86], [4.94, 2.68, 31.23], [3.33, 5.36, 42.75], [0.34, 5.36, 41.92], [2.58, 4.02, 40.03], [5.58, 4.03, 39.11], [3.33, 5.36, 37.29], [0.34, 5.36, 36.34], [2.62, 4.04, 34.56], [5.64, 4.06, 33.66], [3.38, 5.38, 31.86], [0.35, 5.28, 30.5], [4.83, 8.03, 42.75], [1.84, 8.03, 41.92], [4.08, 6.7, 40.03], [1.09, 6.7, 39.11], [4.83, 8.04, 37.29], [1.84, 8.04, 36.34], [4.08, 6.73, 34.53], [1.07, 6.71, 33.42], [4.76, 8.07, 31.58], [1.74, 8.11, 30.77]], "relaxed_positions_A": [[0.28, 9.5, 7.9], [3.27, 6.56, 7.9], [0.6, 3.79, 7.65], [3.59, 1.56, 7.7], [0.74, 7.03, 7.76], [3.73, 9.03, 7.77], [1.13, 1.46, 8.06], [4.13, 3.9, 8.06], [3.43, 9.49, 10.3], [0.43, 6.56, 10.29], [3.76, 3.79, 10.66], [0.76, 1.57, 10.66], [3.87, 7.01, 10.67], [0.88, 9.04, 10.67], [4.21, 1.36, 10.95], [1.22, 4.0, 10.96], [0.69, 9.42, 13.23], [3.68, 6.62, 13.23], [1.05, 3.71, 13.54], [4.04, 1.64, 13.54], [1.17, 6.99, 13.65], [4.16, 9.06, 13.65], [1.53, 1.28, 13.97], [4.52, 4.07, 13.97], [4.06, 9.42, 16.19], [1.07, 6.62, 16.19], [4.41, 3.71, 16.51], [1.42, 1.64, 16.51], [4.54, 6.99, 16.62], [1.55, 9.06, 16.62], [4.9, 1.28, 16.93], [1.91, 4.07, 16.93], [1.44, 9.42, 19.16], [4.43, 6.62, 19.16], [1.8, 3.71, 19.47], [4.79, 1.64, 19.47], [1.93, 6.99, 19.59], [4.92, 9.06, 19.59], [2.28, 1.28, 19.9], [5.27, 4.07, 19.9], [4.81, 9.42, 22.13], [1.82, 6.62, 22.13], [5.17, 3.71, 22.44], [2.17, 1.64, 22.44], [5.29, 6.99, 22.55], [2.3, 9.06, 22.55], [5.65, 1.28, 22.87], [2.66, 4.07, 22.87], [2.19, 9.45, 25.06], [5.23, 6.59, 25.07], [2.55, 3.71, 25.42], [5.55, 1.63, 25.42], [2.72, 7.03, 25.48], [5.67, 9.03, 25.5], [3.05, 1.28, 25.84], [0.05, 4.05, 25.93], [5.83, 9.51, 28.0], [2.87, 6.47, 27.93], [5.93, 3.68, 28.49], [2.99, 1.56, 28.39], [0.52, 7.1, 28.74], [3.59, 8.76, 29.13], [0.57, 1.24, 29.29], [3.31, 4.02, 29.25], [0.36, 0.0, 42.86], [3.35, 0.0, 42.03], [5.59, 9.37, 40.14], [2.6, 9.37, 39.23], [0.36, 0.01, 37.4], [3.35, 0.01, 36.45], [5.59, 9.34, 34.65], [2.64, 9.34, 33.57], [0.35, -0.05, 31.95], [3.34, 0.14, 30.59], [1.86, 2.68, 42.86], [4.84, 2.68, 42.03], [1.11, 1.34, 40.14], [4.1, 1.35, 39.23], [1.85, 2.68, 37.4], [4.84, 2.68, 36.45], [1.08, 1.34, 34.65], [4.06, 1.29, 33.72], [1.9, 2.7, 31.92], [4.92, 2.66, 31.29], [3.35, 5.35, 42.86], [0.36, 5.35, 42.03], [2.6, 4.02, 40.14], [5.59, 4.02, 39.23], [3.35, 5.36, 37.4], [0.36, 5.36, 36.45], [2.63, 4.03, 34.65], [5.63, 4.08, 33.72], [3.35, 5.41, 31.93], [0.3, 5.3, 30.54], [4.85, 8.03, 42.86], [1.85, 8.03, 42.03], [4.1, 6.69, 40.14], [1.11, 6.7, 39.23], [4.84, 8.03, 37.4], [1.85, 8.03, 36.45], [4.08, 6.72, 34.65], [1.03, 6.74, 33.48], [4.72, 8.07, 31.54], [1.72, 8.1, 30.74]], "largest_force_eV_per_A": 0.034}, "run_times": ["structure search with the learned potential PET-MAD and D3 (104 atoms): 172 s on 16 vCPUs (AMD EPYC).", "r²SCAN+rVV10 potentials and edges of a bulk crystal in our DFT code (8 atoms): 10 s on 16 vCPUs (Intel Xeon).", "HSE06 band edges of a bulk crystal in our DFT code (8 atoms): 8 s on 16 vCPUs (AMD EPYC).", "r²SCAN+rVV10 relaxation of a slab in our DFT code, 3 runs (40 to 104 atoms): 24 to 268 s each on 16 vCPUs (AMD EPYC, Intel Xeon).", "r²SCAN+rVV10 single point of a slab in our DFT code, 3 runs (40 to 104 atoms): 16 to 194 s each on 16 vCPUs (AMD EPYC)."]}